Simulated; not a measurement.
{"series": "Paramagnetic pairs with F on a site of O in α-Al₂O₃, at the charge -1", "what_changes": "its partner (a small v is a vacancy)", "about": "These values are gathered from the members' own records, and the series may have further members that aren't given here. A pair of members is compared in the methods that have both. The methods disagree on it if two put it in opposite orders, each by more than any stated margin, and it's otherwise too close to tell if one is within that margin. Signs are counted likewise. A percentage is null where the mean size is within the margin. Agreement between methods doesn't show that they're right.", "quantities": [{"quantity": "the principal hyperfine coupling of ²⁷Al, for the shell and along the axis where it's largest in HSE06, in MHz", "methods_and_checks": ["These are calculated by DFT in VASP, in HSE06, a dielectric-dependent PBE0, r²SCAN and PBEsol, all at HSE06's static structure, with no spin–orbit coupling. Even in the hybrids, a small isotropic part can be off by tens of per cent or more for that reason, as each record's tests on radicals show. Each cell has one k-point. For the same spin density a coupling goes as 1/S. Against measured couplings, HSE06's median error in size was 7% for nuclei other than transition-metal guests' own, which passed our check, and 39% for those, which missed it: d³ and d⁵ ions were too small, and the d⁷ and d⁸ ions of Co, Ni and Cu too large."], "members": [{"member": "Ca_Al, S = 1/2", "note": "never the lowest charge", "HSE06": 823.0, "DD-PBE0": 829.0, "r²SCAN": 806.0, "PBEsol": 768.0}, {"member": "Cl_O, S = 1/2", "note": "never the lowest charge", "HSE06": 854.0, "DD-PBE0": 863.0, "r²SCAN": 838.0, "PBEsol": 815.0}, {"member": "F_O, S = 1/2", "note": "never the lowest charge", "HSE06": 632.0, "DD-PBE0": 636.0, "r²SCAN": 620.0, "PBEsol": 612.0}, {"member": "Ge_Al, S = 1/2", "note": "never the lowest charge", "HSE06": 25.7, "DD-PBE0": 21.8, "r²SCAN": 26.9, "PBEsol": 47.4}, {"member": "H_i, S = 1/2", "note": "never the lowest charge", "HSE06": 1020.0, "DD-PBE0": 1026.0, "r²SCAN": 998.0, "PBEsol": 942.0}, {"member": "Hf_Al, S = 1/2", "HSE06": 253.0, "DD-PBE0": 249.0, "r²SCAN": 279.0, "PBEsol": 266.0}, {"member": "Mg_Al, S = 1/2", "note": "never the lowest charge", "HSE06": 863.0, "DD-PBE0": 874.0, "r²SCAN": 844.0, "PBEsol": 759.0}, {"member": "N_O, S = 1/2", "note": "never the lowest charge", "HSE06": 1690.0, "DD-PBE0": 1752.0, "r²SCAN": 1614.0, "PBEsol": 1312.0}, {"member": "Zn_Al, S = 1/2", "note": "never the lowest charge", "HSE06": 434.0, "DD-PBE0": 435.0, "r²SCAN": 423.0, "PBEsol": 397.0}, {"member": "Zr_Al, S = 1/2", "note": "a small coupling of Zr is rough; the PAW file's error in its metal's a is large", "HSE06": 130.0, "DD-PBE0": 122.0, "r²SCAN": 168.0, "PBEsol": 161.0}, {"member": "v_Al, S = 1/2", "HSE06": -24.9, "DD-PBE0": -25.7, "r²SCAN": -21.4, "PBEsol": -17.5}], "agreement": {"margin": 1.0, "all methods": {"on_each_member's_sign": {"agree": 11, "disagree": 0}, "on_each_pair's_order": {"agree": 53, "disagree": 2}}, "DD-PBE0 against HSE06": {"on_each_member's_sign": {"agree": 11, "disagree": 0}, "on_each_pair's_order": {"agree": 55, "disagree": 0}, "mean_difference": 7.48, "mean_absolute_difference_as_percent_of_the_mean_size": 1.7, "mean_absolute_difference_in_changes_between_members_as_percent_of_their_mean_size": 2.9}, "r²SCAN against HSE06": {"on_each_member's_sign": {"agree": 11, "disagree": 0}, "on_each_pair's_order": {"agree": 55, "disagree": 0}, "mean_difference": -9.48, "mean_absolute_difference_as_percent_of_the_mean_size": 3.6, "mean_absolute_difference_in_changes_between_members_as_percent_of_their_mean_size": 5.3}, "PBEsol against HSE06": {"on_each_member's_sign": {"agree": 11, "disagree": 0}, "on_each_pair's_order": {"agree": 53, "disagree": 2}, "mean_difference": -58.0, "mean_absolute_difference_as_percent_of_the_mean_size": 11.6, "mean_absolute_difference_in_changes_between_members_as_percent_of_their_mean_size": 18.1}}}, {"quantity": "the principal hyperfine coupling of ¹⁷O, for the shell and along the axis where it's largest in HSE06, in MHz", "methods_and_checks": ["These are calculated by DFT in VASP, in HSE06, a dielectric-dependent PBE0, r²SCAN and PBEsol, all at HSE06's static structure, with no spin–orbit coupling. Even in the hybrids, a small isotropic part can be off by tens of per cent or more for that reason, as each record's tests on radicals show. Each cell has one k-point. For the same spin density a coupling goes as 1/S. Against measured couplings, HSE06's median error in size was 7% for nuclei other than transition-metal guests' own, which passed our check, and 39% for those, which missed it: d³ and d⁵ ions were too small, and the d⁷ and d⁸ ions of Co, Ni and Cu too large."], "members": [{"member": "Ca_Al, S = 1/2", "note": "never the lowest charge", "HSE06": -172.0, "DD-PBE0": -173.0, "r²SCAN": -176.0, "PBEsol": -167.0}, {"member": "Cl_O, S = 1/2", "note": "never the lowest charge", "HSE06": -115.0, "DD-PBE0": -117.0, "r²SCAN": -120.0, "PBEsol": -110.0}, {"member": "F_O, S = 1/2", "note": "never the lowest charge", "HSE06": -102.0, "DD-PBE0": -103.0, "r²SCAN": -105.0, "PBEsol": -100.0}, {"member": "Ge_Al, S = 1/2", "note": "never the lowest charge", "HSE06": -77.3, "DD-PBE0": -76.0, "r²SCAN": -80.2, "PBEsol": -87.7}, {"member": "H_i, S = 1/2", "note": "never the lowest charge", "HSE06": -219.0, "DD-PBE0": -219.0, "r²SCAN": -220.0, "PBEsol": -212.0}, {"member": "Hf_Al, S = 1/2", "HSE06": -57.5, "DD-PBE0": -57.7, "r²SCAN": -62.9, "PBEsol": -57.7}, {"member": "Mg_Al, S = 1/2", "note": "never the lowest charge", "HSE06": -184.0, "DD-PBE0": -186.0, "r²SCAN": -187.0, "PBEsol": -170.0}, {"member": "N_O, S = 1/2", "note": "never the lowest charge", "HSE06": -122.0, "DD-PBE0": -123.0, "r²SCAN": -119.0, "PBEsol": -107.0}, {"member": "Zn_Al, S = 1/2", "note": "never the lowest charge", "HSE06": -126.0, "DD-PBE0": -128.0, "r²SCAN": -127.0, "PBEsol": -117.0}, {"member": "Zr_Al, S = 1/2", "note": "a small coupling of Zr is rough; the PAW file's error in its metal's a is large", "HSE06": -49.6, "DD-PBE0": -49.4, "r²SCAN": -56.7, "PBEsol": -52.2}, {"member": "v_Al, S = 1/2", "HSE06": -300.0, "DD-PBE0": -316.0, "r²SCAN": -310.0, "PBEsol": -199.0}], "agreement": {"margin": 1.0, "all methods": {"on_each_member's_sign": {"agree": 11, "disagree": 0}, "on_each_pair's_order": {"agree": 53, "disagree": 2}}, "DD-PBE0 against HSE06": {"on_each_member's_sign": {"agree": 11, "disagree": 0}, "on_each_pair's_order": {"agree": 55, "disagree": 0}, "mean_difference": -2.15, "mean_absolute_difference_as_percent_of_the_mean_size": 1.8, "mean_absolute_difference_in_changes_between_members_as_percent_of_their_mean_size": 4.4}, "r²SCAN against HSE06": {"on_each_member's_sign": {"agree": 11, "disagree": 0}, "on_each_pair's_order": {"agree": 54, "disagree": 0, "too_close_to_tell": 1}, "mean_difference": -3.58, "mean_absolute_difference_as_percent_of_the_mean_size": 3.0, "mean_absolute_difference_in_changes_between_members_as_percent_of_their_mean_size": 4.6}, "PBEsol against HSE06": {"on_each_member's_sign": {"agree": 11, "disagree": 0}, "on_each_pair's_order": {"agree": 53, "disagree": 2}, "mean_difference": 13.2, "mean_absolute_difference_as_percent_of_the_mean_size": 11.2, "mean_absolute_difference_in_changes_between_members_as_percent_of_their_mean_size": 29.0}}}]}